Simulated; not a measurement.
{"formula": "Ce2CmO6", "space_group": "P-3m1", "property": "Bader charges", "method": {"name": "r²SCAN, with Bader's analysis of the density", "program": "our DFT code", "known_error": "In our tests on over 100 crystals, our DFT code's and VASP's mean charges of an element differed by 0.01 e in the median, and by about 0.3 e at most, in perchlorates, where our DFT code's match a calculation with all the electrons."}, "notes": ["A Bader charge is not an oxidation state: in a salt it's usually smaller, and in an alloy it also counts how the atoms share the space.", "Our own script averages the atoms' charges, and gives any maximum of the density on a bond between two like atoms of a non-metal or metalloid to those atoms.", "Electrons between the atoms, as in an electride, count as an atom's unless the density has a maximum there.", "The values leave out spin–orbit coupling.", "The remaining notes are on the crystal's structure and ground state.", "Nearly all the compounds of Cm from which the hull is built are copies of like elements' compounds, so a missing competing phase is likelier than usual.", "r²SCAN leaves the 4f electron of trivalent Ce at the Fermi level, which can make an insulator a metal. A partly filled 4f shell has several states in r²SCAN, and a calculation can end in one that is up to 0.1 eV per atom above the lowest.", "Without a U, r²SCAN can turn an insulating oxide or halide with moments into a metal.", "r²SCAN can choose the wrong magnetic order in a metal."], "caution": "The crystal's structure or ground state is in some doubt; see the notes after the results.", "structure": {"cell": {"a": 3.835, "c": 9.417}, "sites": [["Ce", "2d", "1/3", "2/3", 0.3329], ["Cm", "1a", 0, 0, 0], ["O", "2c", 0, 0, 0.2493], ["O", "2d", "1/3", "2/3", 0.0812], ["O", "2d", "1/3", "2/3", 0.5834]], "relaxed_in": "r²SCAN", "starting_structure": "a guess, made by putting other elements into another crystal's structure, with its cell estimated from like compounds, by learned potentials and a fit to DFT's volumes"}, "values": {"mean_charges_e": {"Ce": 2.4, "Cm": 2.35, "O": -1.19}, "mean_basin_volumes_Å3": {"Ce": 14.9, "Cm": 15.0, "O": 12.5}}, "ground_state": {"method": "r²SCAN", "program": "our DFT code", "energy_above_hull_meV_per_atom": 6, "magnetic_order": "ferromagnetic", "kind_of_order_is_decided_in_this_method": false}, "notes_on_the_results": {"notes": ["The remaining notes are on the crystal's structure and ground state.", "The magnetic order is undecided, since the lowest states are too close to rank with confidence."]}, "run_times": {"this_property": ["Our DFT code, r²SCAN single point with Bader charges (9 atoms, 1,152 k-points, spin-polarised): 71 s on 16 vCPUs (Intel Xeon)."]}}